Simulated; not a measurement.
{"series": "The (0001) films of MoP (WC type) with both faces ending in Mo, with H on the upper face", "what_changes": "the thickness", "about": "These values are gathered from the members' own records, and the series may have further members that aren't given here. A pair of members is compared in the methods that have both. The methods disagree on it if two put it in opposite orders, each by more than any stated margin, and it's otherwise too close to tell if one is within that margin. Signs are counted likewise. A percentage is null where the mean size is within the margin. Agreement between methods doesn't show that they're right.", "quantities": [{"quantity": "the ballistic conductance per area along [11-20], in 1/(fΩ m²)", "methods_and_checks": ["Plane-wave DFT in VASP, for perfect, free-standing cuts through the crystal, relaxed in r²SCAN, and scaled to each other method's lattice. The cover has one atom in every 2 repeats of the bare film, or 5.5 per nm². It's perfectly ordered, so it changes the bands but scatters nothing. Its atoms lie 3.2 Å apart, in rows that are 5.6 Å apart and run at 60° to [11-20] and 30° to [1-100]. PBEsol+SOC has spin–orbit coupling. Sizes are nominal. The ballistic conductance counts the open channels at 300 K, and isn't a resistivity. It hasn't been checked against measurements."], "members": [{"member": "0.80 nm, of Mo6HP4", "note": "It has moments in r²SCAN, unlike the bulk in these runs. r²SCAN tends to overestimate a metal's moments, so they may be too large or spurious. The methods differ by over half on the largest moment, which is part of their spread.", "r²SCAN": 0.549, "PBEsol": 0.772, "RPBE": 0.718, "PBEsol+SOC": 0.75}, {"member": "1.11 nm, of Mo8HP6", "r²SCAN": 0.493, "PBEsol": 0.607, "RPBE": 0.572, "PBEsol+SOC": 0.595}, {"member": "1.75 nm, of Mo12HP10", "r²SCAN": 0.527, "PBEsol": 0.563, "RPBE": 0.544, "PBEsol+SOC": 0.555}, {"member": "3.02 nm, of Mo20HP18", "r²SCAN": 0.508, "PBEsol": 0.553, "RPBE": 0.529, "PBEsol+SOC": 0.537}], "agreement": {"margin": 0.02, "all methods": {"on_each_member's_sign": {"agree": 4, "disagree": 0}, "on_each_pair's_order": {"agree": 3, "disagree": 1, "too_close_to_tell": 2}}, "PBEsol against r²SCAN": {"on_each_member's_sign": {"agree": 4, "disagree": 0}, "on_each_pair's_order": {"agree": 3, "disagree": 1, "too_close_to_tell": 2}, "mean_difference": 0.104, "mean_absolute_difference_as_percent_of_the_mean_size": 20.1, "mean_absolute_difference_in_changes_between_members_as_percent_of_their_mean_size": 336.9}, "RPBE against r²SCAN": {"on_each_member's_sign": {"agree": 4, "disagree": 0}, "on_each_pair's_order": {"agree": 3, "disagree": 1, "too_close_to_tell": 2}, "mean_difference": 0.0715, "mean_absolute_difference_as_percent_of_the_mean_size": 13.8, "mean_absolute_difference_in_changes_between_members_as_percent_of_their_mean_size": 274.9}, "PBEsol+SOC against r²SCAN": {"on_each_member's_sign": {"agree": 4, "disagree": 0}, "on_each_pair's_order": {"agree": 3, "disagree": 1, "too_close_to_tell": 2}, "mean_difference": 0.09, "mean_absolute_difference_as_percent_of_the_mean_size": 17.3, "mean_absolute_difference_in_changes_between_members_as_percent_of_their_mean_size": 316.6}}}, {"quantity": "the ballistic conductance per area along [1-100], in 1/(fΩ m²)", "methods_and_checks": ["Plane-wave DFT in VASP, for perfect, free-standing cuts through the crystal, relaxed in r²SCAN, and scaled to each other method's lattice. The cover has one atom in every 2 repeats of the bare film, or 5.5 per nm². It's perfectly ordered, so it changes the bands but scatters nothing. Its atoms lie 3.2 Å apart, in rows that are 5.6 Å apart and run at 60° to [11-20] and 30° to [1-100]. PBEsol+SOC has spin–orbit coupling. Sizes are nominal. The ballistic conductance counts the open channels at 300 K, and isn't a resistivity. It hasn't been checked against measurements."], "members": [{"member": "0.80 nm, of Mo6HP4", "note": "It has moments in r²SCAN, unlike the bulk in these runs. r²SCAN tends to overestimate a metal's moments, so they may be too large or spurious. The methods differ by over half on the largest moment, which is part of their spread.", "r²SCAN": 0.613, "PBEsol": 0.865, "RPBE": 0.803, "PBEsol+SOC": 0.845}, {"member": "1.11 nm, of Mo8HP6", "r²SCAN": 0.536, "PBEsol": 0.641, "RPBE": 0.604, "PBEsol+SOC": 0.635}, {"member": "1.75 nm, of Mo12HP10", "r²SCAN": 0.562, "PBEsol": 0.605, "RPBE": 0.581, "PBEsol+SOC": 0.596}, {"member": "3.02 nm, of Mo20HP18", "r²SCAN": 0.544, "PBEsol": 0.585, "RPBE": 0.559, "PBEsol+SOC": 0.573}], "agreement": {"margin": 0.02, "all methods": {"on_each_member's_sign": {"agree": 4, "disagree": 0}, "on_each_pair's_order": {"agree": 3, "disagree": 1, "too_close_to_tell": 2}}, "PBEsol against r²SCAN": {"on_each_member's_sign": {"agree": 4, "disagree": 0}, "on_each_pair's_order": {"agree": 3, "disagree": 1, "too_close_to_tell": 2}, "mean_difference": 0.11, "mean_absolute_difference_as_percent_of_the_mean_size": 19.6, "mean_absolute_difference_in_changes_between_members_as_percent_of_their_mean_size": 279.1}, "RPBE against r²SCAN": {"on_each_member's_sign": {"agree": 4, "disagree": 0}, "on_each_pair's_order": {"agree": 3, "disagree": 1, "too_close_to_tell": 2}, "mean_difference": 0.073, "mean_absolute_difference_as_percent_of_the_mean_size": 12.9, "mean_absolute_difference_in_changes_between_members_as_percent_of_their_mean_size": 230.5}, "PBEsol+SOC against r²SCAN": {"on_each_member's_sign": {"agree": 4, "disagree": 0}, "on_each_pair's_order": {"agree": 3, "disagree": 1, "too_close_to_tell": 2}, "mean_difference": 0.0985, "mean_absolute_difference_as_percent_of_the_mean_size": 17.5, "mean_absolute_difference_in_changes_between_members_as_percent_of_their_mean_size": 270.7}}}, {"quantity": "the adsorption energy over half a molecule, in eV", "methods_and_checks": ["Plane-wave DFT in VASP, for perfect, free-standing cuts through the crystal, relaxed in r²SCAN, and scaled to each other method's lattice. The cover has one atom in every 2 repeats of the bare film, or 5.5 per nm². It's perfectly ordered, so it changes the bands but scatters nothing. Its atoms lie 3.2 Å apart, in rows that are 5.6 Å apart and run at 60° to [11-20] and 30° to [1-100]. PBEsol+SOC has spin–orbit coupling. Sizes are nominal. The ballistic conductance counts the open channels at 300 K, and isn't a resistivity. It hasn't been checked against measurements."], "members": [{"member": "0.80 nm, of Mo6HP4", "note": "It has moments in r²SCAN, unlike the bulk in these runs. r²SCAN tends to overestimate a metal's moments, so they may be too large or spurious. The methods differ by over half on the largest moment, which is part of their spread.", "r²SCAN": -0.93, "PBEsol": -1.01, "RPBE": -0.7}, {"member": "1.11 nm, of Mo8HP6", "r²SCAN": -0.88, "PBEsol": -0.99, "RPBE": -0.67}, {"member": "1.75 nm, of Mo12HP10", "r²SCAN": -0.84, "PBEsol": -0.97, "RPBE": -0.65}, {"member": "3.02 nm, of Mo20HP18", "r²SCAN": -0.86, "PBEsol": -0.98, "RPBE": -0.66}], "agreement": {"margin": 0.03, "all methods": {"on_each_member's_sign": {"agree": 4, "disagree": 0}, "on_each_pair's_order": {"agree": 1, "disagree": 0, "too_close_to_tell": 5}}, "PBEsol against r²SCAN": {"on_each_member's_sign": {"agree": 4, "disagree": 0}, "on_each_pair's_order": {"agree": 1, "disagree": 0, "too_close_to_tell": 5}, "mean_difference": -0.11, "mean_absolute_difference_as_percent_of_the_mean_size": 12.5, "mean_absolute_difference_in_changes_between_members_as_percent_of_their_mean_size": 55.2}, "RPBE against r²SCAN": {"on_each_member's_sign": {"agree": 4, "disagree": 0}, "on_each_pair's_order": {"agree": 2, "disagree": 0, "too_close_to_tell": 4}, "mean_difference": 0.207, "mean_absolute_difference_as_percent_of_the_mean_size": 23.6, "mean_absolute_difference_in_changes_between_members_as_percent_of_their_mean_size": 44.8}}}]}